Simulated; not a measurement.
{"series": "A film of polar (Pca2₁) Hf₀.₅Zr₀.₅O₂ (001), 8 cation planes thick, at the polar bulk's lattice, between Ti-ended TiN(111) electrodes, polarised upwards, with one O vacancy", "what_changes": "the defect's depth, from the bottom", "about": "These values are gathered from the members' own records, and the series may have further members that aren't given here. A pair of members is compared in the methods that have both. The methods disagree on it if two put it in opposite orders, each by more than any stated margin, and it's otherwise too close to tell if one is within that margin. Signs are counted likewise. A percentage is null where the mean size is within the margin. Agreement between methods doesn't show that they're right.", "quantities": [{"quantity": "the energy to make the defect, in eV, against half of O₂", "methods_and_checks": ["Each is a shorted, periodic stack at 0 K, relaxed in r²SCAN+rVV10 in VASP from one domain, with interfaces that the learned potential PET-MAD proposed. The other methods are single points on that structure. The electrodes are strained onto the film, by amounts and in cells that can differ between members. An alloy is one ordered arrangement. A stack with an electrode of pure Fe, Co or Ni has collinear spin, and any other has no spin, even if it's magnetic. A defect can trade electrons with the electrodes, and a charged one is then a sheet of charge, which can cost more than a dilute one would. These energies have no measured values to be checked against. Faces of nearly the same energy can have very different barriers, and the search can miss a lower one. Between HfO₂, Hf₀.₅Zr₀.₅O₂ and ZrO₂ on one electrode, beyond the usual shift between those films, 30% of the barriers differed by over 0.25 eV (14% of their mean), and the worst by 2.5 eV, which can reverse the change on switching. So such a difference may come from the face that was found, and not from the film or electrode."], "members": [{"member": "in the outermost layer at the bottom face", "note": "There is one in 79 Å², and the emptied site is -1.5 Å above the bottom cation plane.", "r²SCAN+rVV10": 5.66, "PBEsol": 5.24, "LDA": 5.76, "RPBE": 4.64}, {"member": "between cation planes 1 and 2, on a site that is fourfold in the bulk", "note": "There is one in 79 Å², and the emptied site is 1.3 Å above the bottom cation plane.", "r²SCAN+rVV10": 6.37, "PBEsol": 5.88, "LDA": 6.37, "RPBE": 5.29}, {"member": "between cation planes 1 and 2, on a site that is threefold in the bulk", "note": "There is one in 79 Å², and the emptied site is 0.8 Å above the bottom cation plane.", "r²SCAN+rVV10": 6.32, "PBEsol": 5.87, "LDA": 6.4, "RPBE": 5.23}, {"member": "between cation planes 2 and 3, on a site that is fourfold in the bulk", "note": "There is one in 79 Å², and the emptied site is 3.8 Å above the bottom cation plane.", "r²SCAN+rVV10": 6.56, "PBEsol": 6.09, "LDA": 6.59, "RPBE": 5.51}, {"member": "between cation planes 2 and 3, on a site that is threefold in the bulk", "note": "There is one in 79 Å², and the emptied site is 3.3 Å above the bottom cation plane.", "r²SCAN+rVV10": 6.82, "PBEsol": 6.3, "LDA": 6.79, "RPBE": 5.75}, {"member": "between cation planes 3 and 4, on a site that is fourfold in the bulk", "note": "There is one in 79 Å², and the emptied site is 6.2 Å above the bottom cation plane.", "r²SCAN+rVV10": 6.56, "PBEsol": 6.09, "LDA": 6.6, "RPBE": 5.49}, {"member": "between cation planes 3 and 4, on a site that is threefold in the bulk", "note": "There is one in 79 Å², and the emptied site is 5.7 Å above the bottom cation plane.", "r²SCAN+rVV10": 6.77, "PBEsol": 6.31, "LDA": 6.82, "RPBE": 5.73}, {"member": "between cation planes 4 and 5, on a site that is fourfold in the bulk", "note": "There is one in 79 Å², and the emptied site is 8.8 Å above the bottom cation plane.", "r²SCAN+rVV10": 6.51, "PBEsol": 6.04, "LDA": 6.53, "RPBE": 5.45}, {"member": "between cation planes 4 and 5, on a site that is threefold in the bulk", "note": "There is one in 79 Å², and the emptied site is 8.3 Å above the bottom cation plane.", "r²SCAN+rVV10": 6.9, "PBEsol": 6.37, "LDA": 6.88, "RPBE": 5.81}, {"member": "between cation planes 5 and 6, on a site that is fourfold in the bulk", "note": "There is one in 79 Å², and the emptied site is 11.4 Å above the bottom cation plane.", "r²SCAN+rVV10": 6.46, "PBEsol": 6.01, "LDA": 6.51, "RPBE": 5.41}, {"member": "between cation planes 5 and 6, on a site that is threefold in the bulk", "note": "There is one in 79 Å², and the emptied site is 10.9 Å above the bottom cation plane.", "r²SCAN+rVV10": 6.73, "PBEsol": 6.24, "LDA": 6.73, "RPBE": 5.7}, {"member": "between cation planes 6 and 7, on a site that is fourfold in the bulk", "note": "There is one in 79 Å², and the emptied site is 13.9 Å above the bottom cation plane.", "r²SCAN+rVV10": 6.17, "PBEsol": 5.8, "LDA": 6.34, "RPBE": 5.13}, {"member": "between cation planes 6 and 7, on a site that is threefold in the bulk", "note": "There is one in 79 Å², and the emptied site is 13.6 Å above the bottom cation plane.", "r²SCAN+rVV10": 6.45, "PBEsol": 6.02, "LDA": 6.58, "RPBE": 5.34}, {"member": "between cation planes 7 and 8, on a site that is fourfold in the bulk", "note": "There is one in 79 Å², and the emptied site is 16.3 Å above the bottom cation plane.", "r²SCAN+rVV10": 5.91, "PBEsol": 5.45, "LDA": 5.97, "RPBE": 4.84}, {"member": "between cation planes 7 and 8, on a site that is threefold in the bulk", "note": "There is one in 79 Å², and the emptied site is 16.5 Å above the bottom cation plane.", "r²SCAN+rVV10": 5.88, "PBEsol": 5.54, "LDA": 6.09, "RPBE": 4.83}, {"member": "in the outermost layer at the top face", "note": "There is one in 79 Å², and the emptied site is 16.1 Å above the bottom cation plane.", "r²SCAN+rVV10": 5.62, "PBEsol": 5.17, "LDA": 5.67, "RPBE": 4.61}], "agreement": {"margin": 0.05, "all methods": {"on_each_member's_sign": {"agree": 16, "disagree": 0}, "on_each_pair's_order": {"agree": 104, "disagree": 1, "too_close_to_tell": 15}}, "PBEsol against r²SCAN+rVV10": {"on_each_member's_sign": {"agree": 16, "disagree": 0}, "on_each_pair's_order": {"agree": 109, "disagree": 0, "too_close_to_tell": 11}, "mean_difference": -0.454, "mean_absolute_difference_as_percent_of_the_mean_size": 7.1, "mean_absolute_difference_in_changes_between_members_as_percent_of_their_mean_size": 11.5}, "LDA against r²SCAN+rVV10": {"on_each_member's_sign": {"agree": 16, "disagree": 0}, "on_each_pair's_order": {"agree": 106, "disagree": 0, "too_close_to_tell": 14}, "mean_difference": 0.0587, "mean_absolute_difference_as_percent_of_the_mean_size": 1.0, "mean_absolute_difference_in_changes_between_members_as_percent_of_their_mean_size": 16.1}, "RPBE against r²SCAN+rVV10": {"on_each_member's_sign": {"agree": 16, "disagree": 0}, "on_each_pair's_order": {"agree": 108, "disagree": 0, "too_close_to_tell": 12}, "mean_difference": -1.06, "mean_absolute_difference_as_percent_of_the_mean_size": 16.6, "mean_absolute_difference_in_changes_between_members_as_percent_of_their_mean_size": 6.8}}}]}